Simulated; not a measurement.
{"series": "Adsorption of SiMe4 on Si(111)", "what_changes": "how the surface is ended", "about": "These values are gathered from the members' own records, and the series may have further members that aren't given here. A pair of members is compared in the methods that have both. The methods disagree on it if two put it in opposite orders, each by more than any stated margin, and it's otherwise too close to tell if one is within that margin. Signs are counted likewise. A percentage is null where the mean size is within the margin. Agreement between methods doesn't show that they're right.", "quantities": [{"quantity": "adsorption energy, in eV", "methods_and_checks": ["Plane-wave PAW DFT, with one adsorbate in a periodic slab's cell. A learned potential proposed the poses, r²SCAN+rVV10 relaxed the best, and the other functionals took its lowest structure, which they relaxed again on metals and left as it was elsewhere, so another form may be lower in them. Each value is for the lowest structure found in which the adsorbate stays whole, counted from the clean slab and the free adsorbate, and is negative for binding. A member that reacted in every start, or in effect in its lowest structure, is missing. Reactions weren't searched for and no barrier was calculated, so a member with no remark on a lower product may be only metastable too. Members can also differ in their cell, as each one's coverage shows, and unlike surfaces in their slab's thickness and in how fully they're ended."], "members": [{"member": "Si(111), with one CH₃ on each top Si atom", "note": "0.9 per nm²; no bond to the surface; its class is unchecked against measurements", "r²SCAN+rVV10": -0.28, "rev-vdW-DF2": -0.27, "RPBE-D3": -0.29, "HSE06-D3": -0.32, "ωB97M-V": -0.32}, {"member": "Si(111), with one Cl on each top Si atom", "note": "0.9 per nm²; no bond to the surface; its class is unchecked against measurements", "r²SCAN+rVV10": -0.29, "rev-vdW-DF2": -0.29, "RPBE-D3": -0.31, "HSE06-D3": -0.35, "ωB97M-V": -0.34}, {"member": "Si(111), with one H on each top Si atom", "note": "0.9 per nm²; no bond to the surface; its class is unchecked against measurements", "r²SCAN+rVV10": -0.26, "rev-vdW-DF2": -0.28, "RPBE-D3": -0.29, "HSE06-D3": -0.38, "ωB97M-V": -0.34}], "agreement": {"margin": 0.05, "all methods": {"on_each_member's_sign": {"agree": 3, "disagree": 0}, "on_each_pair's_order": {"agree": 0, "disagree": 0, "too_close_to_tell": 3}}, "rev-vdW-DF2 against r²SCAN+rVV10": {"on_each_member's_sign": {"agree": 3, "disagree": 0}, "on_each_pair's_order": {"agree": 0, "disagree": 0, "too_close_to_tell": 3}, "mean_difference": -0.00333, "mean_absolute_difference_as_percent_of_the_mean_size": 3.6, "mean_absolute_difference_in_changes_between_members_as_percent_of_their_mean_size": null}, "RPBE-D3 against r²SCAN+rVV10": {"on_each_member's_sign": {"agree": 3, "disagree": 0}, "on_each_pair's_order": {"agree": 0, "disagree": 0, "too_close_to_tell": 3}, "mean_difference": -0.02, "mean_absolute_difference_as_percent_of_the_mean_size": 7.2, "mean_absolute_difference_in_changes_between_members_as_percent_of_their_mean_size": null}, "HSE06-D3 against r²SCAN+rVV10": {"on_each_member's_sign": {"agree": 3, "disagree": 0}, "on_each_pair's_order": {"agree": 0, "disagree": 0, "too_close_to_tell": 3}, "mean_difference": -0.0733, "mean_absolute_difference_as_percent_of_the_mean_size": 26.5, "mean_absolute_difference_in_changes_between_members_as_percent_of_their_mean_size": null}, "ωB97M-V against r²SCAN+rVV10": {"on_each_member's_sign": {"agree": 3, "disagree": 0}, "on_each_pair's_order": {"agree": 0, "disagree": 0, "too_close_to_tell": 3}, "mean_difference": -0.0567, "mean_absolute_difference_as_percent_of_the_mean_size": 20.5, "mean_absolute_difference_in_changes_between_members_as_percent_of_their_mean_size": null}}}]}